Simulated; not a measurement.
{"property": "how strain changes a point defect's energies", "host": "wurtzite AlN", "formula": "AlN", "defect": "Be on a site of Al paired with Hf on a site of Al", "symbol": "Be_Al–Hf_Al", "method": "Plane-wave PAW DFT, in a supercell of 300 sites with one k-point at Γ, Gaussian smearing of 0.01 eV and no symmetry, at 0 K and without vibrations, dispersion or spin–orbit coupling. Each charge starts from its own lowest site, structure and spin, which a search of many sites, rebonded shapes and random moves had found in r²SCAN and HSE06, without strain and with an older build. HSE06 relaxed the atoms to 0.005 eV/Å without strain, and to 0.01 at each strain of the series. DD-r²SCAN and r²SCAN each moved the atoms again, without strain. Each method has its own lattice and elastic constants, and its cutoff's middle is 510 eV in HSE06, 570 eV in DD-r²SCAN and 570 eV in r²SCAN. DD-r²SCAN is a dielectric-dependent global hybrid on r²SCAN, whose 23.6% of exact exchange is the inverse of r²SCAN's optical permittivity. G₀W₀ gives only the slope of the host's gap, on r²SCAN's orbitals and lattice and among 6×6×2 k-points, and warned that its gap or screening isn't converged. Each relaxed cell was searched for lower electronic states, with an open shell's net spin held. A strained one starts from the unstrained structure and magnetic order, so another form may come lower under strain. Dipoles come from the stress less the perfect supercell's, averaged over the defect's own symmetry. Charged formation energies have Kumagai and Oba's correction, with r²SCAN's static permittivity and its slope in the strain. Their dipoles take the band edge's own slope, in place of the program's estimated offset.", "known_error": "Against measurements, and as a share of their mean size, HSE06 missed the volumes of 12 dopants in Si, Ge, GaAs and diamond by 20% on average, the pressure shifts of 16 levels in Si, Ge, GaAs and InP by 19%, and the traceless dipoles of 6 defects in Si and diamond by 26%, with every clear sign right. Most of those levels' shifts are largely the band's own. No other host was checked, and so no oxide or nitride.", "definitions": "Strain and stress are positive in tension. The conventional cell's a lies along x and its b in the plane of x and y, and tensors are listed as xx, yy, zz, yz, xz and xy. The elastic dipole is minus the formation energy's slope in the strain, with the atoms' chemical potentials fixed. The relaxation volume is that energy's slope in the pressure, where 1 Å³ is 6.24 meV/GPa. It's the crystal's change of volume at a fixed number of sites. An atom's listed neighbours are only its nearest, and may leave out bonds that are over about a tenth longer. A charged defect's values depend on where its electrons go, and have the Fermi level tied to the valence band's top unless they name the conduction band. Where a strain splits either edge, dipoles and slopes take its mean, while the series takes the highest valence state and the lowest conduction one. Under biaxial strain the crystal is a film on the named plane with a free face, and under uniaxial stress a bar along the named direction with free sides, both by linear elasticity. Slopes are for the printed orientation under each equivalent plane or direction. The series takes at each sign the one that lowers the energy most, as if the defect could turn. Each charge is oriented and turned by itself, so the difference of two charges' printed slopes needn't be a level's. The values hold only for the printed form and its copies under the host's symmetry. Any form on an unlike site or along an unlike bond (basal instead of along c, or the reverse) wasn't strained, though it can lie close in energy and have slopes of the other sign.", "notes": [], "host_crystal": {"space_group": "P6_3mc", "a_b_c_Å": {"HSE06": [3.105, 3.105, 4.968], "DD-r²SCAN": [3.094, 3.094, 4.951], "r²SCAN": [3.107, 3.107, 4.979]}, "volume_per_atom_Å3": {"HSE06": 10.37, "DD-r²SCAN": 10.26, "r²SCAN": 10.41}, "bulk_modulus_GPa": {"HSE06": 212, "DD-r²SCAN": 220, "r²SCAN": 210}, "elastic_constants_in_HSE06_GPa": {"C11": 406, "C12": 140, "C13": 110, "C33": 381, "C44": 123, "C66": 133}, "band_gap_eV": {"HSE06": 5.62, "DD-r²SCAN": 6.79, "r²SCAN": 4.91}, "gap_under_pressure_meV_per_GPa": {"HSE06": 43.7, "DD-r²SCAN": 43.8, "r²SCAN": 42.1, "G₀W₀": 47.5}, "dipole_to_add_per_unit_charge_for_the_conduction_band_in_HSE06_eV": [12.2, 12.2, 4.4, 0.0, 0.0, 0.0]}, "states": [{"charge": 1, "net_spin_μB": 1, "structure_in_HSE06": {"point_group_within_0.04_Å": "1", "in_words": "One Be has 3 N at 1.68 to 1.72 Å, and lies 0.45 Å from a site of Al, which in the perfect crystal has 4 neighbours at a mean 1.89 Å. One Hf has 4 N at 2.02 to 2.05 Å, and lies on a site of Al, which in the perfect crystal has 4 neighbours at a mean 1.89 Å. The largest moments, in μB, are 0.66 on N.", "nearest_atoms_Å": ["Hf 1.56 0.00 0.18", "Be -1.56 0.00 -0.18", "N -3.00 -0.86 -0.32", "N -0.13 -0.94 -0.37", "N -1.48 1.71 -0.32", "N 1.62 1.94 -0.37", "N 3.27 -0.96 -0.36", "N 1.62 0.00 2.23", "N -1.48 0.00 2.42"]}, "Bader_charges_and_volumes_in_HSE06": "Be +1.72 e and 1.7 Å³; Hf +2.39 e and 11.3 Å³; the perfect host's Al +2.48 e and 3.7 Å³; the perfect host's N -2.48 e and 17.0 Å³", "elastic_dipole_eV": {"HSE06": [5.2, 5.5, 12.9, 0.0, 0.5, 0.1], "DD-r²SCAN": [5.6, 6.0, 13.6, 0.0, 0.6, 0.1], "r²SCAN": [5.0, 5.4, 12.4, 0.0, 0.5, 0.1]}, "relaxation_volume_Å3": {"HSE06": 6.2, "DD-r²SCAN": 6.3, "r²SCAN": 6.1}, "relaxation_volume_with_the_Fermi_level_at_the_conduction_band_Å3": {"HSE06": 13.2, "DD-r²SCAN": 13.4, "r²SCAN": 12.8}, "slopes_of_the_formation_energy": {"meV_per_%_of_biaxial_strain": {"(0 0 1)": {"HSE06": -32, "DD-r²SCAN": -39, "r²SCAN": -36}}, "meV_per_%_of_strain_under_uniaxial_stress": {"[1 0 0]": {"HSE06": -9, "DD-r²SCAN": -11, "r²SCAN": -11}, "[1 1 0]": {"HSE06": -14, "DD-r²SCAN": -16, "r²SCAN": -15}, "[0 1 0]": {"HSE06": -12, "DD-r²SCAN": -14, "r²SCAN": -13}}}}, {"charge": 0, "net_spin_μB": 0, "structure_in_HSE06": {"point_group_within_0.1_Å": "m", "in_words": "One Hf has 4 N at 1.99 to 2.09 Å, and lies 0.19 Å from a site of Al, which in the perfect crystal has 4 neighbours at a mean 1.89 Å. One Be has 4 N at 1.78 to 1.91 Å, and lies on a site of Al, which in the perfect crystal has 4 neighbours at a mean 1.89 Å.", "nearest_atoms_Å": ["Be 0.80 0.46 -1.16", "Hf -0.80 -0.46 1.16", "N 2.23 -0.45 -1.71", "N 0.72 2.15 -1.71", "N 0.87 0.50 0.68", "N -0.81 -0.47 -1.60", "N -2.53 0.51 0.70", "N -0.83 -2.44 0.70", "N -0.83 -0.48 3.24"]}, "Bader_charges_and_volumes_in_HSE06": "Hf +2.39 e and 11.1 Å³; Be +1.72 e and 1.7 Å³", "elastic_dipole_eV": {"HSE06": [6.8, 6.7, -0.8, 0.5, 0.8, 0.1], "DD-r²SCAN": [7.5, 7.3, -0.7, 0.5, 0.8, 0.2], "r²SCAN": [6.6, 6.5, -0.5, 0.4, 0.7, 0.1]}, "relaxation_volume_Å3": {"HSE06": 3.0, "DD-r²SCAN": 3.2, "r²SCAN": 3.0}, "slopes_of_the_formation_energy": {"meV_per_%_of_biaxial_strain": {"(0 0 1)": {"HSE06": -140, "DD-r²SCAN": -151, "r²SCAN": -134}}, "meV_per_%_of_strain_under_uniaxial_stress": {"[1 0 0], [1 1 0]": {"HSE06": -51, "DD-r²SCAN": -55, "r²SCAN": -48}, "[0 1 0]": {"HSE06": -48, "DD-r²SCAN": -51, "r²SCAN": -46}}}}, {"charge": -1, "net_spin_μB": 1, "structure_in_HSE06": {"point_group_within_0.04_Å": "1", "in_words": "One Hf has 4 N at 2.00 to 2.19 Å, and lies 0.28 Å from a site of Al, which in the perfect crystal has 4 neighbours at a mean 1.89 Å. One Be has 3 N at 1.76 to 1.79 Å and 1 N at 1.95 Å, and lies on a site of Al, which in the perfect crystal has 4 neighbours at a mean 1.89 Å. The largest moments, in μB, are 0.41 on Hf.", "nearest_atoms_Å": ["Be 0.82 0.41 -1.13", "Hf -0.82 -0.41 1.13", "N 0.92 0.45 0.63", "N 2.23 -0.52 -1.70", "N 0.70 2.10 -1.70", "N -0.84 -0.53 -1.57", "N -2.62 0.44 0.66", "N -0.85 -2.50 0.77", "N -0.84 -0.58 3.31"]}, "Bader_charges_and_volumes_in_HSE06": "Hf +2.04 e and 12.7 Å³; Be +1.72 e and 1.7 Å³", "elastic_dipole_eV": {"HSE06": [11.9, 11.9, -2.6, 0.0, 1.0, 0.7], "DD-r²SCAN": [12.5, 12.8, -2.2, 0.0, 1.1, 0.7], "r²SCAN": [11.2, 11.9, -2.1, 0.1, 1.0, 0.6]}, "relaxation_volume_Å3": {"HSE06": 4.9, "DD-r²SCAN": 5.1, "r²SCAN": 4.9}, "relaxation_volume_with_the_Fermi_level_at_the_conduction_band_Å3": {"HSE06": -2.1, "DD-r²SCAN": -1.9, "r²SCAN": -1.8}, "slopes_of_the_formation_energy": {"meV_per_%_of_biaxial_strain": {"(0 0 1)": {"HSE06": -253, "DD-r²SCAN": -265, "r²SCAN": -243}}, "meV_per_%_of_strain_under_uniaxial_stress": {"[1 0 0]": {"HSE06": -90, "DD-r²SCAN": -92, "r²SCAN": -82}, "[1 1 0]": {"HSE06": -97, "DD-r²SCAN": -104, "r²SCAN": -96}, "[0 1 0]": {"HSE06": -82, "DD-r²SCAN": -87, "r²SCAN": -82}}}}], "levels": [{"transition": "(+1/0)", "notes": ["These charges' lowest forms are different centres, on unlike sites, along unlike axes or with their parts exchanged. So this level and its shifts hold only if the defect can move from one to the other.", "In r²SCAN it lies outside the gap."], "above_the_valence_band_eV": {"HSE06": 0.45, "DD-r²SCAN": 0.98, "r²SCAN": -0.01}, "growth_of_its_distance_from_the_valence_band_meV_per_GPa": {"HSE06": -20, "DD-r²SCAN": -20, "r²SCAN": -19}, "growth_of_its_distance_from_the_conduction_band_meV_per_GPa": {"HSE06": 64, "DD-r²SCAN": 64, "r²SCAN": 61}}, {"transition": "(0/-1)", "above_the_valence_band_eV": {"HSE06": 5.35, "DD-r²SCAN": 5.9, "r²SCAN": 4.76}, "growth_of_its_distance_from_the_valence_band_meV_per_GPa": {"HSE06": 12, "DD-r²SCAN": 12, "r²SCAN": 12}, "growth_of_its_distance_from_the_conduction_band_meV_per_GPa": {"HSE06": 32, "DD-r²SCAN": 32, "r²SCAN": 30}}], "agreement_of_the_methods": "Each of the defect's volumes and slopes has 3 methods. Of the 20 that aren't close to zero, they agree on every sign, and their range is a median 8% of the largest size. They agree on the order of the charges' volumes.", "series_in_HSE06": {"hydrostatic_pressure": {"volume_change_%": [-1.5, 0.0, 1.5], "pressure_GPa": [3.27, 0.0, -3.08], "band_gap_eV": [5.761, 5.623, 5.485], "charge_+1": {"change_in_formation_energy_meV": [122, 0, -123], "the_same_at_the_conduction_band_meV": [260, 0, -261], "mean_distance_from_Be_to_its_3_nearest_N_Å": [1.695, 1.704, 1.714], "mean_distance_from_Hf_to_its_4_nearest_N_Å": [2.022, 2.029, 2.035]}, "charge_0": {"change_in_formation_energy_meV": [58, 0, -59], "mean_distance_from_Hf_to_its_4_nearest_N_Å": [2.027, 2.033, 2.04], "mean_distance_from_Be_to_its_4_nearest_N_Å": [1.814, 1.827, 1.841]}, "charge_-1": {"change_in_formation_energy_meV": [95, 0, -97], "mean_distance_from_Hf_to_its_4_nearest_N_Å": [2.084, 2.09, 2.096], "mean_distance_from_Be_to_its_4_nearest_N_Å": [1.808, 1.821, 1.834]}, "(+1/0)_between_different_centres_above_the_valence_band_eV": [0.384, 0.448, 0.512], "(0/-1)_above_the_valence_band_eV": [5.391, 5.354, 5.316]}, "biaxial_strain_on_(0 0 1)": {"strain_%": [-2.0, -1.0, 0.0, 1.0, 2.0], "stress_GPa": [-10.51, -5.05, 0.0, 4.65, 8.92], "volume_change_per_unit_strain": 1.42, "band_gap_eV": [6.014, 5.84, 5.623, 5.405, 5.189], "rise_of_the_valence_top_beyond_its_mean_slope_meV": [28, -2, 0, -4, -15], "charge_+1": {"change_in_formation_energy_meV": [70, 24, 0, -41, -96], "the_same_at_the_conduction_band_meV": [461, 242, 0, -258, -530], "mean_distance_from_Be_to_its_3_nearest_N_Å": [1.672, 1.688, 1.704, 1.722, 1.739], "mean_distance_from_Hf_to_its_4_nearest_N_Å": [2.013, 2.02, 2.029, 2.038, 2.047]}, "charge_0": {"change_in_formation_energy_meV": [245, 132, 0, -147, -309], "mean_distance_from_Hf_to_its_4_nearest_N_Å": [2.014, 2.023, 2.033, 2.045, 2.057], "mean_distance_from_Be_to_its_4_nearest_N_Å": [1.799, 1.813, 1.827, 1.843, 1.862]}, "charge_-1": {"change_in_formation_energy_meV": [438, 246, 0, -257, -526], "mean_distance_from_Hf_to_its_4_nearest_N_Å": [2.062, 2.076, 2.09, 2.106, 2.122], "mean_distance_from_Be_to_its_4_nearest_N_Å": [1.789, 1.804, 1.821, 1.84, 1.864]}, "(+1/0)_between_different_centres_above_the_valence_band_eV": [0.624, 0.555, 0.448, 0.342, 0.236], "(0/-1)_above_the_valence_band_eV": [5.547, 5.468, 5.354, 5.244, 5.137]}, "uniaxial_stress_along_[1 0 0]_unless_another_is_named": {"strain_%": [-1.0, 0.0, 1.0], "stress_GPa": [-3.53, 0.0, 3.35], "volume_change_per_unit_strain": 0.51, "band_gap_eV": [5.698, 5.623, 5.544], "charge_+1": {"direction": ["[1 0 0]", null, "[1 1 0]"], "change_in_formation_energy_meV": [6, 0, -17], "the_same_at_the_conduction_band_meV": [82, 0, -95], "mean_distance_from_Be_to_its_3_nearest_N_Å": [1.7, 1.704, 1.711], "mean_distance_from_Hf_to_its_4_nearest_N_Å": [2.026, 2.029, 2.032]}, "charge_0": {"direction": ["[0 1 0]", null, "[1 0 0]"], "change_in_formation_energy_meV": [45, 0, -54], "mean_distance_from_Hf_to_its_4_nearest_N_Å": [2.03, 2.033, 2.038], "mean_distance_from_Be_to_its_4_nearest_N_Å": [1.822, 1.827, 1.833]}, "charge_-1": {"direction": ["[0 1 0]", null, "[1 1 0]"], "change_in_formation_energy_meV": [79, 0, -101], "mean_distance_from_Hf_to_its_4_nearest_N_Å": [2.088, 2.09, 2.095], "mean_distance_from_Be_to_its_4_nearest_N_Å": [1.816, 1.821, 1.828]}, "(+1/0)_between_different_centres_above_the_valence_band_eV": [0.487, 0.448, 0.411], "(0/-1)_above_the_valence_band_eV": [5.388, 5.354, 5.307]}}, "run_times": ["HSE06 relaxation and search for lower states of the perfect supercell, in the DFT code (300 atoms): 30 s on one H100.", "HSE06 relaxation and search for lower states, in the DFT code, 3 runs (300 atoms): 35 to 46 s each on one H100.", "HSE06 relaxations and searches for lower states under strain of the perfect supercell, in the DFT code, 5 runs (300 atoms): 50 to 97 s each on one H200.", "HSE06 relaxations and searches for lower states under strain, in the DFT code, 3 runs (300 atoms): 207 to 232 s each on one H100.", "DD-r²SCAN relaxation and search for lower states of the perfect supercell, in the DFT code (300 atoms): 43 s on one H200.", "DD-r²SCAN relaxation and search for lower states, in the DFT code, 3 runs (300 atoms): 45 to 54 s each on one H100.", "r²SCAN relaxation and search for lower states of the perfect supercell, in the DFT code (300 atoms): 66 s on 16 vCPUs (AMD EPYC).", "r²SCAN relaxation and search for lower states, in the DFT code, 3 runs (300 atoms): 195 to 263 s each on 16 vCPUs (AMD EPYC 9755, Intel Xeon 6975P-C)."]}